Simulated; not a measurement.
{"reaction": "Ga(C2H5)3 + HCl → Ga(C2H5)2Cl + C2H6", "what": "Protolysis in the gas: the Cl of HCl takes the place of C2H5 on Ga, and that leaves with its H.", "about": "One reaction of two uncharged molecules in the gas. The first is a precursor for atomic layer or chemical vapour deposition, a fragment of one or the product of its earlier exchanges, and the other a co-reactant, etchant, by-product or radical that it may meet. Such reactions run where doses overlap, and are only analogues of those on a surface. The reaction was listed by rule, so the same pair may react faster in another way, and its molecules may never have been made. Each is taken as a monomer, though some, such as BH3 and many of Al's, dimerise. Formulas show which atoms are joined, and no multiple bonds.", "method": {"program": "PySCF 2.15.1, in Gaussian basis sets with density fitting. Elements beyond Kr have scalar-relativistic core potentials, and lighter ones no relativity.", "search": "The learned potential OrbMol-v2 searched each molecule's shapes, conformers and spins. It sought the path from random guesses with the bonds half made, and by drawing the free molecules together, and followed each saddle down on both sides. Isomers of one complex are taken to interconvert freely.", "structures": "The lowest few forms of each molecule and the lowest path's saddles were relaxed in ωB97X-D3(BJ), in def2-TZVP with def2-SVP on C and H. So were that path's intermediates, and the reactants' complex and the deepest one where the potential binds them by over 34 kJ/mol, in one whole spin. That functional also gave the harmonic vibrations (by finite differences), the dipoles, the Mayer bond orders and the Hirshfeld charges, whose free atoms are spherical, spin-restricted Hartree–Fock ones.", "energies": "Single points on those structures in def2-TZVPD, with no counterpoise correction. ωB97M-V is the main method, and each molecule has the spin that is lowest in it. Open shells are unrestricted, and so is a singlet saddle, pair's complex or molecule with a partly filled d shell, where ωB97X-D3(BJ) finds that lower. Those states were tested for stability only in that functional, from which the others start. The d⁰ molecules of Cr, Ru and Os were tested too, unless a doubt says otherwise, but are taken as open shells only where all four functionals prefer that by 8 kJ/mol or more, since exact exchange favours it. Other singlet molecules are restricted and untested. r²SCAN has no exact exchange, and usually puts barriers too low. Spin–orbit coupling is left out, but for the levels of free O, OH and halogen atoms, which are from separate first-order PBE0 runs in our DFT code.", "CCSD(T)": "On restricted Hartree–Fock orbitals with a frozen core, in def2-TZVPP, plus MP2's change on going to def2-QZVPP. It isn't extrapolated to a complete basis. Transition metals' outer s and p shells, and the d shells of Ga to Br and In to I, are correlated in these valence bases with no counterpoise correction, which overbinds their saddles and complexes (by up to 26 kJ/mol, or 39%, in a few tests in MP2).", "thermal_terms": "Ideal gases at 1 bar, of rigid rotors with unscaled harmonic vibrations, each in one conformer. The entropy of modes under about 100 cm⁻¹ is damped by Grimme's formula. All the methods share these terms.", "rates": "Transition-state theory from the free reactants over each saddle, with Eckart's tunnelling. That is in series with their meeting, as hard spheres 5 Å across, and with the products' parting, by detailed balance with such a meeting (or for a single product, with its falling apart at kT/h). They're forward rates, in the limit of high pressure, with any complex in a steady state. An error of 10 kJ/mol changes one eightfold at 300 °C. The shared entropies' error can be tenfold too, and isn't in the spread."}, "known_errors": ["Against measurements on small molecules, ωB97M-V missed three of our five marks. Its reaction enthalpies are off by 7 kJ/mol on average (8%) in 27 cases with no transition metal, which passed, and by 20 (24%) in 14 with one, which missed. Its 16 rates of abstraction are off threefold on average, which passed. Its 12 other rates are off twentyfold, and their changes between like cases by 106%, which missed. The worst are its only two of transition metals: Ti(NMe2)4 with NH3 is ten million times too slow, for no known reason, and Fe(CO)4 with H2, which changes spin, 20,000 times too fast. Its 20 activation energies are off by 7 kJ/mol (42%), which missed. In that order CCSD(T), which lacks that Ti case, is off by 6%, 16%, elevenfold, eightfold and 21%. Four more cases have no calculated rate. Nearly all the rates are of silanes and germanes, and none is of Mo, W, Ru, Rh or Ir, nor of an exchange between centres, a silylation, an addition to an oxo or a transfer of O.", "In 47 random cases with a rate, most of them small, a separate search from other random starts gave one over ten times higher in 1 (2%), by 300,000 times, and over ten times lower in 2.", "DFT refines only the potential's lowest saddle for a stage, unless that fails. "], "molecules": {"Ga(C2H5)3": {"spin": "singlet", "reacting_bonds": ["Ga–C 1.98 Å, order 1.01"], "charges_e": ["Ga +0.50"], "dipole_D": 0.0, "symmetry_number": 3}, "HCl": {"spin": "singlet", "reacting_bonds": ["H–Cl 1.28 Å, order 0.99"], "dipole_D": 1.26, "symmetry_number": 1}, "Ga(C2H5)2Cl": {"spin": "singlet", "reacting_bonds": ["Ga–Cl 2.17 Å, order 1.03"], "charges_e": ["Ga +0.51"], "dipole_D": 2.89, "symmetry_number": 2}, "C2H6": {"spin": "singlet", "reacting_bonds": ["H–C 1.10 Å, order 0.98"], "dipole_D": 0.0, "symmetry_number": 6}}, "reaction_enthalpy_at_298_K_kJ_mol": {"ωB97M-V": -159.5, "PW6B95-D3(BJ)": -166.8, "PBE0-D3(BJ)": -160.9, "r²SCAN-D4": -165.1, "CCSD(T)": -154.1, "range": "12.7 kJ/mol, 8% of their mean size", "signs": "agree"}, "of_which_zero_point_kJ_mol": 14.2, "reaction_entropy_at_298_K_J_mol_K": 4.7, "ωB97M-V_reaction_free_energy_at_1_bar_kJ_mol": {"100 °C": -161.7, "200 °C": -162.6, "300 °C": -163.3, "400 °C": -164.0}, "paths": [{"whole_spin": "singlet", "tries": 208, "path": "The lowest found. A lower one may exist.", "stages": [{"saddle_between": "the reactants' complex and the products' complex, by descents on the potential, whose saddle is like this one", "imaginary_mode_cm-1": "819i", "enthalpy_over_the_free_reactants_at_298_K_kJ_mol": {"ωB97M-V": 9.6, "PW6B95-D3(BJ)": 6.4, "PBE0-D3(BJ)": -4.5, "r²SCAN-D4": -12.1, "CCSD(T)": 12.3, "range": "24.4 kJ/mol, 272% of their mean size", "signs": "differ"}, "of_which_zero_point_kJ_mol": 3.2, "entropy_at_298_K_J_mol_K": -144.1, "parting": ["Ga–C 2.10 Å, order 0.73", "H–Cl 1.46 Å, order 0.61"], "forming": ["Ga–Cl 2.60 Å, order 0.34", "H–C 1.59 Å, order 0.22"], "charge_on_the_first_reactants_atoms_e": 0.06, "structure_Å": "Ga 0.00 0.00 0.00; C 0.52 -2.02 0.26; H -0.21 -2.79 0.58; H 0.55 -2.17 -0.84; C 1.89 -2.25 0.89; H 1.87 -2.07 1.97; H 2.25 -3.29 0.74; H 2.65 -1.57 0.46; C -1.64 0.26 -1.04; H -1.36 0.45 -2.09; H -2.12 1.20 -0.70; C -2.63 -0.91 -0.95; H -3.54 -0.73 -1.54; H -2.94 -1.09 0.09; H -2.18 -1.85 -1.32; C 1.50 1.23 0.32; H 2.20 1.15 -0.53; H 2.05 0.88 1.21; C 1.03 2.68 0.49; H 0.49 3.05 -0.40; H 0.34 2.77 1.35; H 1.87 3.37 0.68; Cl -0.94 -0.42 2.39; H -0.32 -1.29 1.41"}]}], "rates": {"°C": [100, 200, 300, 400], "log10_rate_constant_cm3_per_molecule_and_s": {"ωB97M-V": [-15.1, -14.7, -14.4, -14.2], "PW6B95-D3(BJ)": [-14.7, -14.4, -14.1, -13.9], "PBE0-D3(BJ)": [-13.5, -13.4, -13.3, -13.2], "r²SCAN-D4": [-12.2, -12.4, -12.5, -12.5], "CCSD(T)": [-15.5, -15.0, -14.6, -14.4], "range": [3.3, 2.6, 2.1, 1.9]}, "ωB97M-V_log10_chance_per_collision": [-5.7, -5.4, -5.1, -4.9], "ωB97M-V_limited_at_300_°C_by": "a saddle", "ωB97M-V_tunnelling_factor_at_the_highest_saddle": [1.5, 1.3, 1.2, 1.1]}, "run_times": ["search over shapes, conformers and spins, with the learned potential OrbMol-v2, 4 runs (2 to 22 atoms): 10 to 60 s each on 4 vCPUs (AMD EPYC, Intel Xeon).", "ωB97X-D3(BJ) relaxations and vibrations, and single points in four functionals, in PySCF, 2 runs (16 to 22 atoms): 668 to 920 s each on 8 vCPUs (AMD EPYC).", "ωB97X-D3(BJ) relaxations and vibrations, and single points in four functionals, in PySCF, 2 runs (2 to 8 atoms): 8 to 34 s each on 4 vCPUs (AMD EPYC).", "search for a reaction's path, with the learned potential OrbMol-v2, 2 runs (24 atoms): 829 to 1,036 s each on 16 vCPUs (AMD EPYC).", "ωB97X-D3(BJ) saddle search and vibrations, and single points in four functionals, in PySCF (24 atoms): 1,621 s on 8 vCPUs (AMD EPYC).", "CCSD(T) in a triple-zeta basis, and MP2 in that and a quadruple-zeta one, in PySCF, 2 runs (22 to 24 atoms): 4,328 to 8,072 s each on 32 vCPUs (AMD EPYC).", "CCSD(T) in a triple-zeta basis, and MP2 in that and a quadruple-zeta one, in PySCF, 2 runs (2 to 8 atoms): 4 to 32 s each on 4 vCPUs (AMD EPYC, Intel Xeon).", "CCSD(T) in a triple-zeta basis, and MP2 in that and a quadruple-zeta one, in PySCF (16 atoms): 1,828 s on 16 vCPUs (AMD EPYC)."]}